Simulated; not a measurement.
{"subject": "Segregation of Zn to the Σ3 (111)[1-10] symmetric tilt boundary of Ir (fcc)", "series": ["Guests at the Σ3 (111)[1-10] symmetric tilt boundary of Ir (fcc), in which the guest changes", "Zn at the grain boundaries of Ir (fcc), in which the boundary changes", "Zn at the Σ3 (111)[1-10] symmetric tilt boundary of fcc metals, in which the host changes"], "method": "Plane-wave PAW r²SCAN, at a cutoff of 570 eV, with no spin–orbit coupling, zero-point energy or entropy. The periodic cell has 144 sites and one guest for every 0.77 nm² of the boundary, 9.4 Å from its images. Its size is fixed, and its second boundary, whose atoms are held, is 13.3 Å away. The learned potential PET-MAD proposed forms at the boundary from 15 starts. r²SCAN relaxed 2 of those forms, mostly the likeliest to be lowest. The perfect crystal, in a cell of 108 sites, was searched likewise. The starts had the guest both on sites and in holes, and an atom that it replaces goes to the perfect crystal. A guest beside a vacancy wasn't tried, and a large one may lie lower there. Relaxations ran to 0.015 eV/Å, looser than the program's default, on 6 k-points with a Gaussian smearing of 0.25 eV. Each energy is a single point on 30 k-points, at a smearing of 0.15 eV, with a search for lower electronic states, extrapolated to no smearing. In those the program solves a few k-points and interpolates to the rest, which isn't its default, and the search's trials take a coarser mesh. The other cells' meshes are about as dense. The other methods are such single points on r²SCAN's lowest structures, scaled to their own volume of Ir: PBEsol (330 eV, lengths × 0.9959) and RPBE (330 eV, lengths × 1.011). Neighbours are an element's atoms up to 1.25 times as far as its nearest. A segregation energy is a form's energy less that of the guest's lowest form in the perfect crystal, so a negative one means that the boundary binds it. Whether the guest would dissolve or precipitate isn't tested.", "known_errors": "In our tests on 14 cases in metals, twice the area moved the lowest segregation energy by 0.04 eV on average (6% of the mean size, and at most 0.20 eV), and the change in the work of separation by 0.05 eV on average (5% of the mean size, and at most 0.39 eV). Harder searches on other potentials found a form over 0.05 eV lower, in the bulk or at the boundary, in none of 40 random cases, and on the faces in 1 of 40.", "lab_check": "This sort missed its lab check, of segregation energies in metals. Differences between guests' enthalpies in one metal were off by 0.43 eV, or 139% of their measured size. The median of three of our higher-energy boundaries stood for a polycrystal. Ours is the lowest site's energy at 0 K, while a measurement is made hot, and averages over many sites.", "clean_boundary": {"method": "r²SCAN", "crystal": "fcc", "sigma": 3, "disorientation_deg": 60.0, "excess_volume_A": 0.0, "work_of_separation_J_m2": 4.87, "roomiest_hole_radius_A": 1.93, "roomiest_hole_radius_in_the_bulk_A": 1.92, "repeat_in_coincidence_cells": 1, "found_by": "A search of 3,887 trials on interatomic potentials, ranked by the learned PET-MAD, varied the grains' slide, the boundary's number of atoms and its repeat, at the crystal's composition. r²SCAN relaxed the lowest candidates, and this is the lowest of those that ended soundly, or the simplest that ties with it."}, "in_the_perfect_crystal": [{"form": "in place of Ir", "r²SCAN": {"site_without_the_guest": {"neighbours": "12 Ir at a mean 2.72 Å", "Voronoi_volume_A3": 14.2}, "guest_to_neighbours_A": {"Ir": [2.72, 2.72, 2.72, 2.72, 2.72, 2.72, 2.72, 2.72, 2.72, 2.72, 2.72, 2.72]}, "guest_Voronoi_volume_A3": 14.3, "largest_move_of_the_host_A": 0.02, "guest_Bader_charge_e": 0.7}}], "at_the_boundary": [{"form": "in place of Ir, on the plane", "such_places_per_nm2": 15.62, "r²SCAN": {"site_without_the_guest": {"neighbours": "12 Ir at a mean 2.73 Å", "Voronoi_volume_A3": 14.3}, "guest_to_neighbours_A": {"Ir": [2.72, 2.72, 2.72, 2.72, 2.72, 2.72, 2.72, 2.72, 2.72, 2.72, 2.72, 2.73]}, "guest_Voronoi_volume_A3": 14.3, "largest_move_of_the_host_A": 0.02, "guest_Bader_charge_e": 0.69, "segregation_energy_eV": -0.2}}, {"form": "in place of Ir, 2.2 Å from the plane", "such_places_per_nm2": 31.24, "r²SCAN": {"site_without_the_guest": {"neighbours": "12 Ir at a mean 2.72 Å", "Voronoi_volume_A3": 14.2}, "guest_to_neighbours_A": {"Ir": [2.71, 2.71, 2.71, 2.71, 2.71, 2.71, 2.72, 2.72, 2.72, 2.73, 2.73, 2.73]}, "guest_Voronoi_volume_A3": 14.2, "largest_move_of_the_host_A": 0.03, "guest_Bader_charge_e": 0.71, "segregation_energy_eV": -0.13}}], "lowest_form": {"segregation_energy_eV": {"r²SCAN": -0.2, "PBEsol": -0.21, "RPBE": -0.19}, "agreement": "The methods agree on the sign. In r²SCAN, PBEsol and RPBE the boundary binds the guest. They span 0.02 eV, or 10% of the largest."}, "cohesion": {"method": "The cell is parted at the weakest cut that was found for the clean boundary (others may be as weak) by 13 Å of vacuum, with a dipole correction, and relaxed. The change in the work of separation is the guest's energy on the faces less that in its lowest form at the boundary (Rice and Wang's measure), so a positive one strengthens it and a negative one embrittles it. This is ideal brittle parting, with no plasticity, and it matters only as far as the guest gathers there. r²SCAN relaxed 3 of the potential's forms on the faces.", "lab_check": "This sort passed its lab check, of the sign of a guest's effect on cohesion in metals. Most of those measurements are loose, and the size of the change is unchecked.", "with_the_guest_in_its_lowest_form_on_or_just_under_either_face": {"form": "in place of Ir, 0.3 Å beyond the outermost plane of a face", "r²SCAN": {"site_without_the_guest": {"neighbours": "9 Ir at a mean 2.70 Å"}, "guest_to_neighbours_A": {"Ir": [2.75, 2.75, 2.75, 2.75, 2.75, 2.75, 2.88, 2.88, 2.88]}, "largest_move_of_the_host_A": 0.02, "guest_Bader_charge_e": 0.57, "change_in_work_function_eV": -0.08, "segregation_energy_eV": -0.62}, "change_in_work_of_separation_eV_per_guest": {"r²SCAN": -0.42, "PBEsol": -0.49, "RPBE": -0.46}, "at_this_coverage": {"r²SCAN": {"J_m2": -0.09, "percent_of_the_clean_work": -1.8}}, "agreement": "The methods agree on the sign. In r²SCAN, PBEsol and RPBE it lowers the work of separation of the boundary. They span 0.07 eV, or 14% of the largest."}, "with_the_guest_left_where_that_cut_finds_it": "the same form"}, "structure": {"about": "The lowest form at the boundary, relaxed in r²SCAN, in Å, from the guest outwards. The boundary is normal to z.", "cell": [[8.156, -4.709, 0.0], [8.156, 4.709, 0.0], [0.0, 0.0, 26.646]], "atoms": "Zn 0.00 0.00 0.00; Ir 2.72 -0.01 0.00; Ir 1.37 -2.35 0.00; Ir 1.36 0.79 2.22; Ir 0.00 -1.57 2.22; Ir -1.36 2.36 0.00; Ir -2.72 -0.01 0.00; Ir 1.36 0.79 -2.23; Ir 0.00 -1.57 -2.23; Ir -1.36 0.79 -2.22; Ir -1.36 0.79 2.22; Ir 1.35 2.36 0.00; Ir -1.37 -2.36 0.00; Ir 2.71 -1.56 -2.22; Ir 2.71 -1.56 2.22; Ir 0.00 3.13 2.22; Ir -2.71 -1.56 2.22; Ir 0.00 3.13 -2.22; Ir -2.71 -1.56 -2.22; Ir 1.36 -0.78 4.43; Ir 1.36 -0.78 -4.43; Ir 0.00 1.57 -4.43; Ir -1.36 -0.78 -4.43; Ir 0.00 1.57 4.43; Ir -1.36 -0.78 4.43; Ir 4.08 -2.35 0.00; Ir 4.08 2.36 0.00; Ir 4.07 0.79 -2.23; Ir 1.35 -3.92 -2.23; Ir 4.07 0.79 2.23; Ir 1.35 -3.92 2.23; Ir 2.72 3.14 -2.23; Ir 2.72 3.14 2.23; Ir -1.36 -3.92 -2.23; Ir -1.36 -3.92 2.23; Ir -2.72 3.14 2.23; Ir -4.08 0.79 2.23; Ir -2.72 3.14 -2.23; Ir -4.08 0.79 -2.23; Ir 5.44 0.00 0.00; Ir -5.44 0.00 0.00; Ir 2.72 1.57 4.44; Ir 0.00 -3.14 4.44; Ir 2.72 1.57 -4.44; Ir 0.00 -3.14 -4.44; Ir -2.72 1.57 -4.44; Ir -2.72 1.57 4.44; Ir 4.07 -0.78 4.43; Ir 2.71 -3.14 4.43; Ir 4.07 -0.78 -4.43; Ir 2.71 -3.14 -4.43; Ir 1.36 3.92 4.44; Ir 1.36 3.92 -4.43; Ir -2.72 -3.14 4.44; Ir -2.72 -3.14 -4.43; Ir -1.36 3.92 -4.43; Ir -4.08 -0.78 -4.43; Ir -4.08 -0.78 4.44; Ir 0.00 0.00 6.66; Ir 0.00 0.00 -6.66; Ir 2.72 0.00 6.66; Ir 1.36 -2.35 6.66; Ir 1.36 -2.35 -6.66; Ir 2.72 0.00 -6.66; Ir 1.36 2.36 -6.66; Ir -1.36 -2.35 -6.66; Ir 1.36 2.36 6.66; Ir -1.36 -2.35 6.66; Ir -2.72 0.00 -6.66; Ir -1.36 2.36 -6.66; Ir -1.36 2.36 6.66; Ir -2.72 0.00 6.66; Ir 4.07 2.35 6.65; Ir 0.00 -4.70 6.65; Ir 4.07 2.35 -6.65; Ir 0.00 -4.70 -6.65; Ir -4.08 2.35 6.65; Ir -4.08 2.35 -6.65; Ir 6.79 -0.79 4.44; Ir 8.15 0.00 0.00; Ir 5.44 0.00 6.66; Ir 5.44 0.00 -6.66; Ir -5.44 0.00 -6.66; Ir -5.44 0.00 6.66; Ir 1.36 0.79 8.88; Ir 0.00 -1.57 8.88; Ir 0.00 -1.57 -8.88; Ir 1.36 0.79 -8.88; Ir -1.36 0.79 8.88; Ir -1.36 0.79 -8.88; Ir 2.72 -1.57 -8.88; Ir 2.72 -1.57 8.88; Ir 0.00 3.14 8.88; Ir -2.72 -1.57 8.88; Ir -2.72 -1.57 -8.88; Ir 0.00 3.14 -8.88; Ir 4.08 0.79 -8.88; Ir 1.36 -3.92 -8.88; Ir 4.08 0.79 8.88; Ir 1.36 -3.92 8.88; Ir -4.08 0.79 8.88; Ir -4.08 0.79 -8.88; Ir 5.43 -1.57 -8.88; Ir 5.44 -1.57 8.88; Ir -5.44 -1.57 8.88; Ir -5.44 -1.57 -8.88; Ir 1.36 -0.78 -11.09; Ir -1.36 -0.78 -11.09; Ir 1.36 -0.78 11.09; Ir 0.00 1.57 -11.09; Ir -1.36 -0.78 11.09; Ir 0.00 1.57 11.09; Ir 6.80 0.79 -8.88; Ir 6.80 0.79 8.88; Ir 0.00 -3.14 -11.09; Ir 2.72 1.57 -11.09; Ir 0.00 -3.14 11.09; Ir 2.72 1.57 11.09; Ir -2.72 1.57 -11.09; Ir -2.72 1.57 11.09; Ir 4.08 -0.78 -11.09; Ir 2.72 -3.14 -11.09; Ir 4.08 -0.78 11.09; Ir 2.72 -3.14 11.09; Ir -2.72 -3.14 -11.09; Ir -4.08 -0.78 -11.09; Ir -2.72 -3.14 11.09; Ir -4.08 -0.78 11.09; Ir 6.79 -0.78 11.09; Ir 6.80 -0.78 -11.09; Ir -6.80 -0.78 -11.09; Ir -6.80 -0.78 11.09; Ir 0.00 0.00 -13.32; Ir 1.36 -2.35 -13.32; Ir 2.72 0.00 -13.32; Ir -1.36 -2.35 -13.32; Ir 1.36 2.36 -13.32; Ir -2.72 0.00 -13.32; Ir -1.36 2.36 -13.32; Ir 4.08 -2.35 -13.32; Ir -4.08 -2.35 -13.32; Ir 5.44 0.00 -13.32; Ir -5.44 0.00 -13.32; Ir 8.15 0.00 -13.32"}, "run_times": ["relaxations with the learned potential PET-MAD, which propose the guest's sites, 3 runs (108 to 144 atoms): 73 to 166 s each on 16 vCPUs (AMD EPYC, Intel Xeon).", "r²SCAN relaxation, 3 runs (108 to 109 atoms): 135 to 314 s each on 8 vCPUs (AMD EPYC).", "r²SCAN single point, with a search for lower electronic states, in the DFT code, 2 runs (108 to 144 atoms): 302 to 1,746 s each on 16 vCPUs (AMD EPYC).", "r²SCAN single point, with a search for lower electronic states, in the DFT code, 2 runs (108 to 144 atoms): 38 to 113 s each on one H200.", "PBEsol stresses of the perfect crystal, for its lattice, in the DFT code (1 atoms): 5 s on 16 vCPUs (AMD EPYC).", "PBEsol single point, with a search for lower electronic states, in the DFT code, 2 runs (108 atoms): 139 to 242 s each on 8 vCPUs (AMD EPYC).", "RPBE stresses of the perfect crystal, for its lattice, in the DFT code (1 atoms): 5 s on 16 vCPUs (AMD EPYC).", "RPBE single point, with a search for lower electronic states, in the DFT code, 2 runs (108 atoms): 145 to 286 s each on 8 vCPUs (AMD EPYC).", "r²SCAN relaxation, 8 runs (144 to 145 atoms): 202 to 731 s each on 16 vCPUs (AMD EPYC, AMD EPYC 9755, Intel Xeon).", "r²SCAN relaxation (144 atoms): 16 s on one H100.", "r²SCAN single point, with a search for lower electronic states, in the DFT code, 3 runs (144 atoms): 64 to 134 s each on one H100.", "PBEsol single point, with a search for lower electronic states, in the DFT code, 2 runs (144 atoms): 31 to 37 s each on one H100.", "PBEsol single point, with a search for lower electronic states, in the DFT code, 2 runs (144 atoms): 25 to 39 s each on one H200.", "RPBE single point, with a search for lower electronic states, in the DFT code, 2 runs (144 atoms): 29 to 40 s each on one H100.", "RPBE single point, with a search for lower electronic states, in the DFT code, 2 runs (144 atoms): 25 to 37 s each on one H200."]}